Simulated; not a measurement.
{"formula": "Sc5Ge2As", "space_group": "I4/mcm", "property": "plasma frequency and Fermi velocity", "method": {"name": "r²SCAN", "program": "The DFT code and BoltzTraP2 26.3.1", "known_error": "In our tests on 28 metals, its plasma frequencies missed the measured ones by 13% in the median and were mostly too high, most of all in the magnets Fe and FeSn, at 1.7 and 2.6 times the measured."}, "notes": ["BoltzTraP2 interpolated the bands from 452 irreducible k-points. The sums over the Fermi surface are at 300 K, without spin–orbit coupling. The plasma frequency is Drude's, unscreened. All electrons are taken to have one mean free path λ, which isn't calculated. Correlations that make electrons heavier are left out.", "These are the figures of the magnetic order that is given, and can change much with that order.", "The remaining notes are on the crystal's structure and ground state.", "r²SCAN can give a metal moments that are too large, or that the real one lacks, and can choose the wrong order."], "values": {"plasma_frequency_eV": 2.08, "rms_fermi_velocity_1e5_m_per_s": 2.08, "resistivity_times_mean_free_path_1e-16_ohm_m2": 26.2, "lowest_plasma_frequency_eV": 1.93, "highest_plasma_frequency_eV": 2.15, "resistivity_times_mean_free_path_along_best_axis_1e-16_ohm_m2": 24.9, "resistivity_times_mean_free_path_along_worst_axis_1e-16_ohm_m2": 29.1, "spin_polarisation_of_current_percent": 20}, "structure": {"cell": {"a": 7.154, "c": 12.525}, "sites": [["Sc", "4c", 0, 0, 0], ["Sc", "16l", 0.1614, 0.6614, 0.1474], ["Ge", "8h", 0.3594, 0.8594, 0], ["As", "4a", 0, 0, 0.25]], "relaxed_in": "r²SCAN", "starting_structure": "a guess, made by putting other elements into a known structure and scaling its cell"}, "ground_state": {"method": "r²SCAN", "program": "dft", "energy_above_hull_meV_per_atom": 102, "magnetic_order": "ferromagnetic"}, "notes_on_the_results": {"notes": ["The plasma frequency is 2.15 eV in the ab plane and 1.93 along c, with a root mean square of 2.08.", "The resistivity times λ is 24.9 × 10⁻¹⁶ Ω m² in the ab plane and 29.1 along c, with a harmonic mean of 26.2.", "The mean plasma frequency is 1.61 eV for the majority spin and 1.32 eV for the minority spin, which add in squares. In these sums the two spins have 0.64 and 0.12 states per eV and atom, with root-mean-square velocities of 1.76 and 3.30 × 10⁵ m/s. With one relaxation time, the current's spin polarisation is 20%, in favour of the majority spin."]}, "run_times": {"this_property": ["r²SCAN single point with band energies, 7 runs (16 atoms, 288 k-points, spin-polarised): from 40 s (bands at 75 k-points) to 2.4 min (bands at 320 k-points) on 16 vCPUs, summing to 8.1 min.", "BoltzTraP2, band interpolation and Boltzmann transport, 4 runs (16 atoms): from 6 s (18 bands, 30 irreducible k-points) to 10 s (19 bands, 452 irreducible k-points) on 4 vCPUs (AMD EPYC), summing to 29 s.", "Together these used 2.2 vCPU-hours."]}}